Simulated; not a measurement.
{"formula": "Gd2(CN2)3", "space_group": "R-3c", "property": "magnetic ordering temperature, exchange couplings and magnons", "method": {"name": "r²SCAN fit to collinear orders' energies, with a classical Monte Carlo", "program": "The DFT code and UppASD 6.0.2", "known_error": "Our tests had too few crystals with such spins to give its error."}, "notes": ["The couplings are from the energies of collinear orders, with the relaxed crystal held. 12 runs were made, in cells of up to 44 atoms. The k-meshes have 16 to 36 points.", "The magnons are from linear spin-wave theory without anisotropy.", "The Curie–Weiss temperature is much rougher than an ordering temperature, and can have the wrong sign where couplings compete.", "A coupling's neighbours are the number of such pairs that an atom of its first site has, on average.", "With the same couplings, quantum spins S would have mean-field and Curie–Weiss temperatures (S + 1)/S times as large as these classical ones.", "The model leaves out the spins' dipolar energy, which matters where they order at a few kelvin.", "The remaining notes are on the crystal's structure and ground state.", "The gap in r²SCAN is typically 20 to 30% too narrow, by our tests.", "r²SCAN can choose the wrong magnetic order, or give one to a crystal that really has none."], "values": {"neel_temperature_K": 6.5, "mean_field_temperature_K": 10, "curie_weiss_temperature_K": -9.1, "model_keeps_the_order": true, "magnon_bandwidth_meV": 0.75, "fastest_magnon_speed_km_per_s": 0.27, "mean_spins_with_what_they_induce_μB": {"Gd": 7.0}, "chief_couplings": [{"pair": "Gd–Gd", "distance_Å": 3.8, "neighbours": 3, "spins": "opposed", "J_meV": -0.68}, {"pair": "Gd–Gd", "distance_Å": 5.21, "neighbours": 1, "spins": "opposed", "J_meV": -0.43}, {"pair": "Gd–Gd", "distance_Å": 6.08, "neighbours": 3, "spins": "opposed", "J_meV": 0.0}, {"pair": "Gd–Gd", "distance_Å": 6.26, "neighbours": 6, "spins": "parallel", "J_meV": 0.02}, {"pair": "Gd–Gd", "distance_Å": 6.57, "neighbours": 6, "spins": "parallel", "J_meV": 0.0}]}, "structure": {"cell": {"a": 6.569, "c": 29.904}, "sites": [["Gd", "12c", 0, 0, 0.1629], ["C", "18e", 0.2895, 0, 0.25], ["N", "36f", 0.0084, 0.4178, 0.9549]], "relaxed_in": "r²SCAN", "starting_structure": "a guess, made by putting other elements into another crystal's structure, and relaxing or resizing it with learned potentials"}, "ground_state": {"method": "r²SCAN", "program": "dft", "energy_above_hull_meV_per_atom": 22, "magnetic_order": "antiferromagnetic"}, "notes_on_the_results": {"notes": ["They are fitted to E = −Σ J e·e over pairs of unit vectors, so a positive J favours parallel spins. There are 6 couplings, out to 7.6 Å, which take in those of longer bonds. Of the couplings, 1 is too small to tell from none, and taken as none. The fit misses the energies by 0.00 meV per spin, where those energies span 2.5 meV per spin.", "All of one atom's couplings add up to: Gd +2.59 meV. In such a sum each counts as positive where it favours this order. In the model, parallel spins lie 2.5 meV per spin above this order, with the structure held.", "In the model this order is stable against every small turn, so no spiral, canting or other order lies lower.", "The remaining notes are on the crystal's structure and ground state.", "The crystal lies 22 meV per atom above another structure of this formula, one built by analogy with a form of Sm₂C₃N₆, in space group C2/m."]}, "run_times": {"this_property": ["r²SCAN single point, 4 runs (22 atoms, 36 k-points, spin-polarised): 13 to 16 s each on 4 vCPUs (AMD EPYC), summing to 59 s.", "r²SCAN single point, 8 runs (44 atoms, spin-polarised): from 5 s (16 k-points) to 29 s (18 k-points) on 16 vCPUs, summing to 2.4 min.", "UppASD, classical Heisenberg Monte Carlo temperature scan with the model's ground state and spin waves (4 spins and 38 couplings per cell, supercells of some thousands of spins): 18 s on 16 vCPUs (AMD EPYC).", "Together these used 47 vCPU-minutes."]}}